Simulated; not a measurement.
{"material": "P4/nmm LaOBr(001) on P-3m1 TiS₂(0001)", "family": "junctions of semiconductors and insulators", "design": {"substrate": "TiS2", "film": "LaOBr", "fit": 1}, "method": "One abrupt interface between two stoichiometric slabs in vacuum, at 0 K, with the film strained to the substrate. Indices are on the axes of each space group's standard setting. Each crystal was relaxed beforehand in r²SCAN+rVV10 in VASP. The learned potential PET-MAD ranked its faces and endings, and with D3 chose the arrangement, and but for magnetic metals and some other magnets set the film's thinning and inner displacements and each slab's far face, which DFT holds as they are. r²SCAN+rVV10 in our DFT code (PAW, 480 eV, dipole correction) relaxed up to 6 Å on each side of the interface, and the same atoms of each slab alone, for up to three pairs of endings. The values are those of the pair with the highest work of separation less the cost of its two cuts, which is the potential's less what the bare slabs gain in DFT. Band edges are those of the unstrained bulk crystals in HSE06, plus any spin–orbit shift from r²SCAN in VASP, lined up by the atoms' potentials in each slab's middle, and followed to the interface along any field there.", "check_against_measurements": {"summary": "The valence offsets were compared with published measurements on 103 pairs, whatever face was measured, and the conduction offsets on 40, many of them derived from measured gaps. They were 0.91 and 0.93 eV off (root mean square). Half of the valence offsets were within 0.38 eV, but 19 missed by over 1 eV, and the worst by 3.9 eV. Sorted afterwards, those with a face that is said to be made neutral by a partly filled plane, or with a warning of a field, did no better than predicting no change, and those with a gap of over 6 eV were about 1.2 eV off. The work and the dipole are unchecked. About a fifth of the library was added after this comparison: most of its magnets, ordered alloys and semimetals, every crystal of over 24 atoms, and those with Pr, Nd or a noble gas.", "properties": {"valence offset": {"bar": "missed, with a mean error in a change of 0.92 eV, against a bar of 0.35 and 1.76 for predicting no change", "least_change_taken_as_resolved": "0.95 eV"}, "conduction offset": {"bar": "missed, with a mean error in a change of 0.70 eV, against a bar of 0.35 and 1.42 for predicting no change", "least_change_taken_as_resolved": "0.95 eV"}}}, "warnings": ["Nothing tests how far the two crystals would react in time, or whether this interface could be grown. Other faces, endings or oxygen contents can give very different values."], "substrate": {"formula": "TiS2", "space_group": "P-3m1", "lattice_lengths_A": [3.412, 3.412, 5.724], "face": "(0001)", "cells_in_the_ending": 1, "outer_planes_before_relaxing": "S, Ti at 1.4 Å, S at 2.8 Å", "on_the_relaxed_bare_face": "each element's outermost atom lies at a depth of 0.0 Å for S and 1.4 Å for Ti", "hse06_gap_eV": 0.61, "r2scan_rvv10_gap_without_spin_orbit_coupling_eV": 0.12, "spin_orbit_coupling_included": false, "bare_ionisation_energy_eV": 6.28, "bare_electron_affinity_eV": 5.67}, "film": {"formula": "LaOBr", "space_group": "P4/nmm", "lattice_lengths_A": [4.143, 4.143, 7.401], "face": "(001)", "cells_in_the_ending": 1, "outer_planes_before_relaxing": "Br, La at 1.5 Å, O₂ at 2.7 Å", "on_the_relaxed_bare_face": "each element's outermost atom lies at a depth of 0.0 Å for Br, 1.6 Å for La and 2.8 Å for O", "note": "The lattice lengths are the unstrained crystal's, and the bare levels the strained film's.", "hse06_gap_eV": 5.02, "r2scan_rvv10_gap_without_spin_orbit_coupling_eV": 4.18, "spin_orbit_coupling_included": true, "bare_ionisation_energy_eV": 7.65, "bare_electron_affinity_eV": 2.63}, "fit": "3 cells of LaOBr(001) on 5 of TiS₂(0001), with [110] along [1-100], in 50.4 Å² and 114 atoms; the film is strained by +0.9% and −2.9% in the plane and +2.0% along its normal", "values": {"valence_offset_eV": -1.52, "conduction_offset_eV": 2.89, "work_of_separation_J_per_m2": 0.23, "shortest_distance_across_A": 3.51, "interface_dipole_eV": -0.15, "alignment": "straddling (type I), with the lower conduction edge in TiS₂ and the higher valence edge in TiS₂"}, "standard_errors": {}, "definitions": {"valence_offset_eV": "The film's valence edge less the substrate's.", "conduction_offset_eV": "The film's conduction edge less the substrate's.", "work_of_separation_J_per_m2": "The energy to part the interface into two relaxed slabs, with the film still strained.", "shortest_distance_across_A": "The shortest distance between an atom of the substrate and one of the film.", "interface_dipole_eV": "How far joining raises the film's levels against the substrate's, from where a common vacuum level puts them."}, "search": ["the learned potential PET-MAD, with D3's dispersion, relaxed 32 placings, and has a work of separation of 0.28 J/m² for this one", "TiS₂ ends, before relaxing and in one cell of its face, in S, Ti at 1.4 Å, S at 2.8 Å", "LaOBr ends, before relaxing and in one cell of its face, in Br, La at 1.5 Å, O₂ at 2.7 Å"], "other_endings": [], "bonding": "shortest distance across 3.51 Å (Br–S, the film's atom first); contacts within 1.17 times their covalent radii and 0.7 Å of both atoms' shortest: none", "structure": {"cell_A": [[0.0, 5.91, 0.0], [-8.53, -2.955, 0.0], [0.0, 0.0, 57.6]], "symbols": "S Ti S S Ti S S Ti S S Ti S S Ti S S Ti S S Ti S S Ti S S Ti S S Ti S S Ti S S Ti S S Ti S S Ti S S Ti S S Ti S S Ti S S Ti S S Ti S S Ti S Br La O O La Br Br La O O La Br Br La O O La Br Br La O O La Br Br La O O La Br Br La O O La Br Br La O O La Br Br La O O La Br Br La O O La Br", "substrate_atoms": 60, "positions_from_the_learned_potential_A": [[-5.12, 0.98, 6.96], [-6.83, -0.01, 8.37], [-6.83, 1.97, 9.78], [-5.12, 0.98, 12.69], [-6.82, 0.0, 14.09], [-6.82, 1.97, 15.5], [-5.12, 0.98, 18.41], [-6.82, 0.0, 19.82], [-6.82, 1.97, 21.22], [-5.12, 1.0, 24.14], [-6.83, 0.03, 25.52], [-6.85, 2.01, 26.94], [-1.71, 0.98, 6.96], [-3.42, -0.01, 8.37], [-3.41, 1.97, 9.78], [-1.71, 0.98, 12.69], [-3.41, 0.0, 14.09], [-3.41, 1.97, 15.5], [-1.71, 0.98, 18.41], [-3.41, 0.0, 19.82], [-3.41, 1.97, 21.22], [-1.73, 1.01, 24.13], [-3.42, -0.0, 25.56], [-3.43, 1.97, 26.96], [-3.41, 3.93, 6.96], [-5.12, 2.94, 8.37], [-5.12, -0.99, 9.78], [-3.41, 3.94, 12.69], [-5.12, 2.96, 14.09], [-5.12, -0.98, 15.5], [-3.41, 3.94, 18.41], [-5.12, 2.96, 19.82], [-5.12, -0.98, 21.22], [-3.43, 3.96, 24.14], [-5.13, 2.97, 25.54], [-5.14, -0.97, 26.96], [-6.83, -1.98, 6.96], [-0.0, 5.9, 8.37], [-0.0, 1.97, 9.78], [-6.82, -1.97, 12.69], [0.0, 0.0, 14.09], [-8.53, -0.98, 15.5], [-6.82, -1.97, 18.41], [0.0, 0.0, 19.82], [-8.53, -0.98, 21.22], [-6.83, -1.95, 24.13], [-0.01, 0.03, 25.52], [-0.0, 2.01, 26.94], [-0.0, 3.93, 6.96], [-1.71, 2.94, 8.37], [-1.71, 4.92, 9.78], [-0.0, 3.94, 12.69], [-1.71, 2.96, 14.09], [-1.71, 4.93, 15.5], [-0.0, 3.94, 18.41], [-1.71, 2.96, 19.82], [-1.71, 4.93, 21.22], [-0.02, 3.96, 24.13], [-1.72, 2.97, 25.55], [-1.71, 4.94, 26.96], [-0.63, 3.62, 50.64], [-6.32, 0.67, 49.03], [-7.74, -0.81, 47.81], [-7.74, 2.14, 47.81], [-0.64, 3.62, 46.59], [-6.32, 0.66, 45.08], [-0.64, 3.62, 43.0], [-6.32, 0.67, 41.48], [-7.75, -0.81, 40.26], [-7.75, 2.14, 40.26], [-0.64, 3.62, 39.05], [-6.32, 0.66, 37.53], [-0.64, 3.62, 35.44], [-6.32, 0.66, 33.91], [-7.74, -0.82, 32.7], [-7.74, 2.14, 32.7], [-0.63, 3.62, 31.47], [-6.31, 0.63, 29.97], [-6.32, 3.62, 50.64], [-3.48, 3.62, 49.03], [-4.9, 2.14, 47.81], [-4.9, -0.81, 47.81], [-6.32, 3.62, 46.59], [-3.48, 3.62, 45.08], [-6.32, 3.62, 43.0], [-3.48, 3.62, 41.48], [-4.9, 2.14, 40.26], [-4.9, -0.81, 40.26], [-6.32, 3.62, 39.05], [-3.48, 3.62, 37.53], [-6.32, 3.62, 35.44], [-3.48, 3.62, 33.91], [-4.9, 2.14, 32.7], [-4.9, -0.82, 32.71], [-6.32, 3.62, 31.47], [-3.47, 3.65, 29.95], [-3.48, 0.66, 50.64], [-0.63, 0.67, 49.03], [-2.05, 5.1, 47.81], [-2.05, 2.14, 47.81], [-3.48, 0.67, 46.59], [-0.64, 0.66, 45.08], [-3.48, 0.66, 43.0], [-0.64, 0.67, 41.48], [-2.06, 5.1, 40.26], [-2.06, 2.14, 40.26], [-3.48, 0.66, 39.05], [-0.64, 0.66, 37.53], [-3.48, 0.66, 35.44], [-0.63, 0.66, 33.91], [-2.05, 5.09, 32.71], [-2.05, 2.14, 32.7], [-3.48, 0.67, 31.49], [-0.64, 0.64, 29.97]], "relaxed_positions_A": [[-5.12, 0.98, 6.96], [-6.83, -0.01, 8.37], [-6.83, 1.97, 9.78], [-5.12, 0.98, 12.69], [-6.82, 0.0, 14.09], [-6.82, 1.97, 15.5], [-5.12, 0.98, 18.41], [-6.82, 0.0, 19.82], [-6.82, 1.97, 21.22], [-5.12, 1.01, 24.1], [-6.83, 0.03, 25.49], [-6.83, 2.01, 26.9], [-1.71, 0.98, 6.96], [-3.42, -0.01, 8.37], [-3.41, 1.97, 9.78], [-1.71, 0.98, 12.69], [-3.41, 0.0, 14.09], [-3.41, 1.97, 15.5], [-1.71, 0.98, 18.41], [-3.41, 0.0, 19.82], [-3.41, 1.97, 21.22], [-1.71, 1.01, 24.1], [-3.42, 0.02, 25.5], [-3.41, 1.99, 26.91], [-3.41, 3.93, 6.96], [-5.12, 2.94, 8.37], [-5.12, -0.99, 9.78], [-3.41, 3.94, 12.69], [-5.12, 2.96, 14.09], [-5.12, -0.98, 15.5], [-3.41, 3.94, 18.41], [-5.12, 2.96, 19.82], [-5.12, -0.98, 21.22], [-3.42, 3.96, 24.1], [-5.12, 2.98, 25.51], [-5.13, -0.96, 26.91], [-6.83, -1.98, 6.96], [-0.0, 5.9, 8.37], [-0.0, 1.97, 9.78], [-6.82, -1.97, 12.69], [0.0, 0.0, 14.09], [-8.53, -0.98, 15.5], [-6.82, -1.97, 18.41], [0.0, 0.0, 19.82], [-8.53, -0.98, 21.22], [-6.82, -1.94, 24.09], [-0.01, 0.03, 25.49], [0.0, 2.0, 26.9], [-0.0, 3.93, 6.96], [-1.71, 2.94, 8.37], [-1.71, 4.92, 9.78], [0.0, 3.94, 12.69], [-1.71, 2.96, 14.09], [-1.71, 4.93, 15.5], [0.0, 3.94, 18.41], [-1.71, 2.96, 19.82], [-1.71, 4.93, 21.22], [-0.01, 3.97, 24.09], [-1.71, 2.98, 25.5], [-1.7, 4.95, 26.91], [-0.63, 3.61, 50.79], [-6.32, 0.65, 49.18], [-7.74, -0.82, 47.97], [-7.74, 2.13, 47.97], [-0.63, 3.61, 46.75], [-6.32, 0.65, 45.24], [-0.63, 3.61, 43.15], [-6.32, 0.65, 41.63], [-7.74, -0.83, 40.42], [-7.74, 2.13, 40.42], [-0.63, 3.61, 39.21], [-6.32, 0.65, 37.69], [-0.63, 3.61, 35.6], [-6.32, 0.65, 34.08], [-7.74, -0.83, 32.87], [-7.74, 2.13, 32.87], [-0.63, 3.61, 31.66], [-6.32, 0.63, 30.08], [-6.32, 3.61, 50.79], [-3.47, 3.61, 49.18], [-4.89, 2.13, 47.97], [-4.89, -0.82, 47.97], [-6.32, 3.61, 46.75], [-3.48, 3.61, 45.24], [-6.32, 3.61, 43.15], [-3.48, 3.61, 41.63], [-4.9, 2.13, 40.42], [-4.9, -0.82, 40.42], [-6.32, 3.61, 39.21], [-3.48, 3.61, 37.69], [-6.32, 3.61, 35.6], [-3.48, 3.61, 34.08], [-4.9, 2.13, 32.87], [-4.9, -0.83, 32.87], [-6.32, 3.61, 31.66], [-3.47, 3.63, 30.07], [-3.47, 0.65, 50.79], [-0.63, 0.65, 49.18], [-2.05, 5.08, 47.97], [-2.05, 2.13, 47.97], [-3.48, 0.66, 46.75], [-0.63, 0.65, 45.24], [-3.48, 0.65, 43.15], [-0.63, 0.65, 41.63], [-2.06, 5.08, 40.42], [-2.06, 2.13, 40.42], [-3.48, 0.65, 39.21], [-0.63, 0.65, 37.69], [-3.48, 0.65, 35.6], [-0.63, 0.65, 34.08], [-2.05, 5.08, 32.87], [-2.05, 2.13, 32.87], [-3.48, 0.65, 31.66], [-0.64, 0.63, 30.08]], "largest_force_eV_per_A": 0.015}, "run_times": ["structure search with the learned potential PET-MAD and D3 (114 atoms): 86 s on 16 vCPUs (AMD EPYC).", "r²SCAN+rVV10 potentials and edges of a bulk crystal in our DFT code, 2 runs (3 to 6 atoms): 9 to 14 s each on 16 vCPUs (Intel Xeon).", "HSE06 band edges of a bulk crystal in our DFT code, 2 runs (3 to 6 atoms): 6 to 12 s each on 16 vCPUs (AMD EPYC, Intel Xeon).", "r²SCAN+rVV10 relaxation of a slab in our DFT code, 3 runs (54 to 114 atoms): 19 to 462 s each on 16 vCPUs (AMD EPYC, Intel Xeon).", "r²SCAN+rVV10 single point of a slab in our DFT code, 3 runs (54 to 114 atoms): 28 to 382 s each on 16 vCPUs (AMD EPYC, Intel Xeon)."]}